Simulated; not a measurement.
{"series": "Thermal ALD from NiCp(NO) and SiH2I2", "what_changes": "the film or its face", "about": "These values are gathered from the members' own records, and the series may have further members that aren't given here. A pair of members is compared in the methods that have both. The methods disagree on it if two put it in opposite orders, each by more than any stated margin, and it's otherwise too close to tell if one is within that margin. Signs are counted likewise. A percentage is null where the mean size is within the margin. Agreement between methods doesn't show that they're right.", "quantities": [{"quantity": "the lowest temperature at which the precursor by itself goes on depositing its metal, or a carbide, nitride, oxide or phosphide of it, in K", "methods_and_checks": ["Our own mean-field simulations of thermal ALD on one face of the film, every 25 °C from 50 to 650 °C, with rate constants from plane-wave DFT: rev-vdW-DF2's structures and vibrations, and each functional's single points. Doses are 10 Pa of the precursor for 2 s and 100 Pa of each co-reactant for 10 s. optB88-vdW is close kin to rev-vdW-DF2, and RPBE has no dispersion, which can give a molecule a false barrier to landing. The model has only the film's own surface and buries free carbon only where a quantity says so, so it can miss the decomposition that ends a real window. It assumes that by-products never return, so that an uphill cycle can run, that a dose of Si or B limits itself, and that just one layer of a compound film can react in a cycle, and mixes freely. It also assumes that H and a co-reactant's own species don't crowd the precursor's, though in DFT's layers they do. Many windows rest on that, so a note gives rev-vdW-DF2's value with shared crowding where it differs. Each cycle has its own list of steps, whose choice can change a carbon-bearing precursor's growth hundreds of times, and decide whether there is any. A full layer can jam, since a step's products need their whole size in it, which can give a false lack of growth. Growth can be very sensitive to those sizes: making one residue 7% smaller cut one cycle's a hundredfold, and giving fragments that differ only in H their own sizes, in place of one, moved some onsets by over 200 K, in several functionals alike. Growth counts as the film's where it's near its composition, the precursor doesn't go on depositing with its residues, and no one foreign solid stays favoured, with over one atom a nm² of its foreign elements on the face, through all the doses (in unlimited growth, the precursor's) of the last cycle, or of most of the last ones where they swing. One usually is after some dose, so a real film may be impure. Growth doesn't count as self-limited where a longer dose of the precursor, or of a co-reactant with Al or Zn, was found to raise the deposit steeply, to several layers. All four functionals put every checked deposition from a halide, a carbonyl or RuO4 too far uphill, by about half of its enthalpy's mean size, so a lack of growth, or etching, may be false even where they agree. This model missed our pass mark against published processes (70% of each outcome right, and temperatures within 50 K, better than guessing their median and 75% in order). So did an earlier version, whose cases guided its changes. It ran at its own doses, on flat faces, and is fitted to no case, but wasn't built blind to any. Growth counted, self-limited or not, at any temperature that the paper tried, unless one foreign solid stayed favoured. The figures are rev-vdW-DF2's. Its new cases are too few for a pass. Of 6 processes that grew the metal, it grew it in 3, but all of those are just old cases with one more dose. In 6 that grew an oxide or a nitride, it grew no metal, but nothing else either. For 7 precursors, its temperatures of decomposition were a mean 219 K from the published ones (42% of the absolute temperature; +162 K with its sign), or 120 K (23%; +40 K) if their carbon can become graphite, against 85 K for guessing their median. Many of the published ones are only upper bounds, and one is disputed. On the old cases, which are no test of the changes, it grew the metal in 19 of the 24 that did (RPBE in 4, and rev-vdW-DF2 in 2 if every adsorbate crowds every other), and wrongly in 3 of the 11 that didn't. It was off by 78 K (16%; +58 K) in 18 lowest reported temperatures of growth, against 47 K for guessing, and by 267 K (50%; +255 K) in 8 of decomposition, or 126 K (24%; +37 K) with graphite, against 86 K. Temperatures outside 50 to 650 °C count as those ends, and without graphite 9 of the 15 precursors didn't decompose below 650 °C. Most of the processes that grew the metal burn the ligands of Ru, Rh or Ir, and none confirms the model's growth from a chloride, or of a silicide or an aluminide. The model also missed our pass mark on published processes for Co, Cu, Ni, Pt, W and four nitrides, with no silicide or aluminide among them. They were listed beforehand, but the model was then changed after runs on closely related cycles, and a few weren't calculated. In rev-vdW-DF2 it grew the metal in 13 of 15 that did (7 if every adsorbate crowds every other, and 4 in RPBE), though two of those were only a Cu precursor's own decomposition. The count stayed at 13 until more of nitrogen's steps were added, which made it 14, but that came after these results had been seen, so the gain is no test. It grew the metal in just 2 of 12 more that had been set aside as poorer tests. It grew a conducting nitride in 2 of 10 that did, and only from 450 °C. Of 28 that gave an oxide, another nitride or nothing, it wrongly grew the conductor in 11 (4 with that crowding), and nothing in 14. With O₂ or O₃ as the only co-reactant, all 12 processes of Co, Cu, Ni and W really gave oxides, but it gave the metal in 7. It was off by a mean 122 K (23% of the absolute temperature; +89 K with its sign) in 11 lowest reported temperatures of growth, most of all on the nitrides, against 79 K for guessing their median. In 11 temperatures of decomposition, many only bounds and none on Cu or Ni, it was off by 264 K (51%; +264 K), or 135 K (26%; +84 K) with graphite, against 66 K. Those figures count as 650 °C the 2 that didn't grow below that, and the 7 that didn't decompose (1 with graphite)."], "members": [{"member": "NiSi(010)", "note": "With shared crowding, 848 K. Any metal from the precursor by itself grows at this compound face's rates, though it would soon cover the face, so such growth may be false. The precursor's carbon has no sink in the model's main runs, so any that stays shuts the face, and limits the growth by assumption. A lack of deposition by the precursor alone, or a window's upper end, is therefore no sign that it's stable. In the other limit, if its carbon can also become graphite with no barrier, which may be too easy, the precursor alone still stops up to 650 °C in rev-vdW-DF2. Other residues, or fragments that don't reach bare C, can still shut the face, so that is no sign of stability either.", "rev-vdW-DF2": 823.0, "r²SCAN+rVV10": 873.0, "optB88-vdW": 823.0, "RPBE": 823.0}, {"member": "NiSi(111)", "note": "No temperature can be given in rev-vdW-DF2, r²SCAN+rVV10, optB88-vdW and RPBE. With shared crowding, 823 K. The precursor's carbon has no sink in the model's main runs, so any that stays shuts the face, and limits the growth by assumption. A lack of deposition by the precursor alone, or a window's upper end, is therefore no sign that it's stable. In the other limit, if its carbon can also become graphite with no barrier, which may be too easy, the precursor alone still stops up to 650 °C in rev-vdW-DF2. Other residues, or fragments that don't reach bare C, can still shut the face, so that is no sign of stability either. Near or below the simulated amounts of N* and O*, DFT's layers rebuild the face or react, so their saturation is unsure, and a real face may go on reacting."}, {"member": "NiSi₂(111)", "note": "No temperature can be given in r²SCAN+rVV10, optB88-vdW and RPBE. Any metal from the precursor by itself grows at this compound face's rates, though it would soon cover the face, so such growth may be false. The precursor's carbon has no sink in the model's main runs, so any that stays shuts the face, and limits the growth by assumption. A lack of deposition by the precursor alone, or a window's upper end, is therefore no sign that it's stable. In the other limit, if its carbon can also become graphite with no barrier, which may be too easy, the precursor alone still stops up to 650 °C in rev-vdW-DF2. Other residues, or fragments that don't reach bare C, can still shut the face, so that is no sign of stability either. Near or below the simulated amounts of N* and O*, DFT's layers rebuild the face or react, so their saturation is unsure, and a real face may go on reacting.", "rev-vdW-DF2": 923.0}, {"member": "δ-Ni₂Si(100)", "note": "No temperature can be given in rev-vdW-DF2, r²SCAN+rVV10, optB88-vdW and RPBE. With shared crowding, 798 K. As the precursor lands, a ligand already lets go of much of its hold on the metal, so its binding includes that, and its first barriers aren't those of the whole molecule. Whether a search finds such a form is partly chance, and can make similar precursors' binding differ by over 2 eV. The precursor's carbon has no sink in the model's main runs, so any that stays shuts the face, and limits the growth by assumption. A lack of deposition by the precursor alone, or a window's upper end, is therefore no sign that it's stable. In the other limit, if its carbon can also become graphite with no barrier, which may be too easy, the precursor alone first goes on depositing at 475 °C in rev-vdW-DF2. Only bare C atoms and chains become graphite, so any other fragments can jam the face, and delay that by over 100 K."}]}, {"quantity": "the lowest temperature at which one dose of the precursor by itself leaves a C atom a nm² in broken ligands, in K", "methods_and_checks": ["Our own mean-field simulations of thermal ALD on one face of the film, every 25 °C from 50 to 650 °C, with rate constants from plane-wave DFT: rev-vdW-DF2's structures and vibrations, and each functional's single points. Doses are 10 Pa of the precursor for 2 s and 100 Pa of each co-reactant for 10 s. optB88-vdW is close kin to rev-vdW-DF2, and RPBE has no dispersion, which can give a molecule a false barrier to landing. The model has only the film's own surface and buries free carbon only where a quantity says so, so it can miss the decomposition that ends a real window. It assumes that by-products never return, so that an uphill cycle can run, that a dose of Si or B limits itself, and that just one layer of a compound film can react in a cycle, and mixes freely. It also assumes that H and a co-reactant's own species don't crowd the precursor's, though in DFT's layers they do. Many windows rest on that, so a note gives rev-vdW-DF2's value with shared crowding where it differs. Each cycle has its own list of steps, whose choice can change a carbon-bearing precursor's growth hundreds of times, and decide whether there is any. A full layer can jam, since a step's products need their whole size in it, which can give a false lack of growth. Growth can be very sensitive to those sizes: making one residue 7% smaller cut one cycle's a hundredfold, and giving fragments that differ only in H their own sizes, in place of one, moved some onsets by over 200 K, in several functionals alike. Growth counts as the film's where it's near its composition, the precursor doesn't go on depositing with its residues, and no one foreign solid stays favoured, with over one atom a nm² of its foreign elements on the face, through all the doses (in unlimited growth, the precursor's) of the last cycle, or of most of the last ones where they swing. One usually is after some dose, so a real film may be impure. Growth doesn't count as self-limited where a longer dose of the precursor, or of a co-reactant with Al or Zn, was found to raise the deposit steeply, to several layers. All four functionals put every checked deposition from a halide, a carbonyl or RuO4 too far uphill, by about half of its enthalpy's mean size, so a lack of growth, or etching, may be false even where they agree. This model missed our pass mark against published processes (70% of each outcome right, and temperatures within 50 K, better than guessing their median and 75% in order). So did an earlier version, whose cases guided its changes. It ran at its own doses, on flat faces, and is fitted to no case, but wasn't built blind to any. Growth counted, self-limited or not, at any temperature that the paper tried, unless one foreign solid stayed favoured. The figures are rev-vdW-DF2's. Its new cases are too few for a pass. Of 6 processes that grew the metal, it grew it in 3, but all of those are just old cases with one more dose. In 6 that grew an oxide or a nitride, it grew no metal, but nothing else either. For 7 precursors, its temperatures of decomposition were a mean 219 K from the published ones (42% of the absolute temperature; +162 K with its sign), or 120 K (23%; +40 K) if their carbon can become graphite, against 85 K for guessing their median. Many of the published ones are only upper bounds, and one is disputed. On the old cases, which are no test of the changes, it grew the metal in 19 of the 24 that did (RPBE in 4, and rev-vdW-DF2 in 2 if every adsorbate crowds every other), and wrongly in 3 of the 11 that didn't. It was off by 78 K (16%; +58 K) in 18 lowest reported temperatures of growth, against 47 K for guessing, and by 267 K (50%; +255 K) in 8 of decomposition, or 126 K (24%; +37 K) with graphite, against 86 K. Temperatures outside 50 to 650 °C count as those ends, and without graphite 9 of the 15 precursors didn't decompose below 650 °C. Most of the processes that grew the metal burn the ligands of Ru, Rh or Ir, and none confirms the model's growth from a chloride, or of a silicide or an aluminide. The model also missed our pass mark on published processes for Co, Cu, Ni, Pt, W and four nitrides, with no silicide or aluminide among them. They were listed beforehand, but the model was then changed after runs on closely related cycles, and a few weren't calculated. In rev-vdW-DF2 it grew the metal in 13 of 15 that did (7 if every adsorbate crowds every other, and 4 in RPBE), though two of those were only a Cu precursor's own decomposition. The count stayed at 13 until more of nitrogen's steps were added, which made it 14, but that came after these results had been seen, so the gain is no test. It grew the metal in just 2 of 12 more that had been set aside as poorer tests. It grew a conducting nitride in 2 of 10 that did, and only from 450 °C. Of 28 that gave an oxide, another nitride or nothing, it wrongly grew the conductor in 11 (4 with that crowding), and nothing in 14. With O₂ or O₃ as the only co-reactant, all 12 processes of Co, Cu, Ni and W really gave oxides, but it gave the metal in 7. It was off by a mean 122 K (23% of the absolute temperature; +89 K with its sign) in 11 lowest reported temperatures of growth, most of all on the nitrides, against 79 K for guessing their median. In 11 temperatures of decomposition, many only bounds and none on Cu or Ni, it was off by 264 K (51%; +264 K), or 135 K (26%; +84 K) with graphite, against 66 K. Those figures count as 650 °C the 2 that didn't grow below that, and the 7 that didn't decompose (1 with graphite)."], "members": [{"member": "NiSi(010)", "note": "Perhaps lower in rev-vdW-DF2, r²SCAN+rVV10, optB88-vdW and RPBE. With shared crowding, 498 K. Any metal from the precursor by itself grows at this compound face's rates, though it would soon cover the face, so such growth may be false. The precursor's carbon has no sink in the model's main runs, so any that stays shuts the face, and limits the growth by assumption. A lack of deposition by the precursor alone, or a window's upper end, is therefore no sign that it's stable. In the other limit, if its carbon can also become graphite with no barrier, which may be too easy, the precursor alone still stops up to 650 °C in rev-vdW-DF2. Other residues, or fragments that don't reach bare C, can still shut the face, so that is no sign of stability either.", "rev-vdW-DF2": 323.0, "r²SCAN+rVV10": 323.0, "optB88-vdW": 323.0, "RPBE": 323.0}, {"member": "NiSi(111)", "note": "With shared crowding, 548 K. The precursor's carbon has no sink in the model's main runs, so any that stays shuts the face, and limits the growth by assumption. A lack of deposition by the precursor alone, or a window's upper end, is therefore no sign that it's stable. In the other limit, if its carbon can also become graphite with no barrier, which may be too easy, the precursor alone still stops up to 650 °C in rev-vdW-DF2. Other residues, or fragments that don't reach bare C, can still shut the face, so that is no sign of stability either. Near or below the simulated amounts of N* and O*, DFT's layers rebuild the face or react, so their saturation is unsure, and a real face may go on reacting.", "rev-vdW-DF2": 373.0, "r²SCAN+rVV10": 373.0, "optB88-vdW": 373.0, "RPBE": 448.0}, {"member": "NiSi₂(111)", "note": "Perhaps lower in rev-vdW-DF2, r²SCAN+rVV10 and optB88-vdW. With shared crowding, 498 K. Any metal from the precursor by itself grows at this compound face's rates, though it would soon cover the face, so such growth may be false. The precursor's carbon has no sink in the model's main runs, so any that stays shuts the face, and limits the growth by assumption. A lack of deposition by the precursor alone, or a window's upper end, is therefore no sign that it's stable. In the other limit, if its carbon can also become graphite with no barrier, which may be too easy, the precursor alone still stops up to 650 °C in rev-vdW-DF2. Other residues, or fragments that don't reach bare C, can still shut the face, so that is no sign of stability either. Near or below the simulated amounts of N* and O*, DFT's layers rebuild the face or react, so their saturation is unsure, and a real face may go on reacting.", "rev-vdW-DF2": 323.0, "r²SCAN+rVV10": 323.0, "optB88-vdW": 323.0, "RPBE": 548.0}, {"member": "δ-Ni₂Si(100)", "note": "With shared crowding, 473 K. As the precursor lands, a ligand already lets go of much of its hold on the metal, so its binding includes that, and its first barriers aren't those of the whole molecule. Whether a search finds such a form is partly chance, and can make similar precursors' binding differ by over 2 eV. The precursor's carbon has no sink in the model's main runs, so any that stays shuts the face, and limits the growth by assumption. A lack of deposition by the precursor alone, or a window's upper end, is therefore no sign that it's stable. In the other limit, if its carbon can also become graphite with no barrier, which may be too easy, the precursor alone first goes on depositing at 475 °C in rev-vdW-DF2. Only bare C atoms and chains become graphite, so any other fragments can jam the face, and delay that by over 100 K.", "rev-vdW-DF2": 398.0, "r²SCAN+rVV10": 423.0, "optB88-vdW": 373.0, "RPBE": 373.0}], "agreement": {"margin": 25.0, "all methods but RPBE": {"on_each_member's_sign": {"agree": 4, "disagree": 0}, "on_each_pair's_order": {"agree": 4, "disagree": 0, "too_close_to_tell": 2}}, "all methods": {"on_each_member's_sign": {"agree": 4, "disagree": 0}, "on_each_pair's_order": {"agree": 2, "disagree": 3, "too_close_to_tell": 1}}, "r²SCAN+rVV10 against rev-vdW-DF2": {"on_each_member's_sign": {"agree": 4, "disagree": 0}, "on_each_pair's_order": {"agree": 4, "disagree": 0, "too_close_to_tell": 2}, "mean_difference": 6.25, "mean_absolute_difference_as_percent_of_the_mean_size": 1.8, "mean_absolute_difference_in_changes_between_members_as_percent_of_their_mean_size": 27.3}, "optB88-vdW against rev-vdW-DF2": {"on_each_member's_sign": {"agree": 4, "disagree": 0}, "on_each_pair's_order": {"agree": 4, "disagree": 0, "too_close_to_tell": 2}, "mean_difference": -6.25, "mean_absolute_difference_as_percent_of_the_mean_size": 1.8, "mean_absolute_difference_in_changes_between_members_as_percent_of_their_mean_size": 27.3}, "RPBE against rev-vdW-DF2": {"on_each_member's_sign": {"agree": 4, "disagree": 0}, "on_each_pair's_order": {"agree": 2, "disagree": 2, "too_close_to_tell": 2}, "mean_difference": 68.8, "mean_absolute_difference_as_percent_of_the_mean_size": 22.9, "mean_absolute_difference_in_changes_between_members_as_percent_of_their_mean_size": 300.0}}}, {"quantity": "the lowest temperature at which the precursor by itself goes on depositing if its carbon can also become graphite with no barrier, in K", "methods_and_checks": ["Our own mean-field simulations of thermal ALD on one face of the film, every 25 °C from 50 to 650 °C, with rate constants from plane-wave DFT: rev-vdW-DF2's structures and vibrations, and each functional's single points. Doses are 10 Pa of the precursor for 2 s and 100 Pa of each co-reactant for 10 s. optB88-vdW is close kin to rev-vdW-DF2, and RPBE has no dispersion, which can give a molecule a false barrier to landing. The model has only the film's own surface and buries free carbon only where a quantity says so, so it can miss the decomposition that ends a real window. It assumes that by-products never return, so that an uphill cycle can run, that a dose of Si or B limits itself, and that just one layer of a compound film can react in a cycle, and mixes freely. It also assumes that H and a co-reactant's own species don't crowd the precursor's, though in DFT's layers they do. Many windows rest on that, so a note gives rev-vdW-DF2's value with shared crowding where it differs. Each cycle has its own list of steps, whose choice can change a carbon-bearing precursor's growth hundreds of times, and decide whether there is any. A full layer can jam, since a step's products need their whole size in it, which can give a false lack of growth. Growth can be very sensitive to those sizes: making one residue 7% smaller cut one cycle's a hundredfold, and giving fragments that differ only in H their own sizes, in place of one, moved some onsets by over 200 K, in several functionals alike. Growth counts as the film's where it's near its composition, the precursor doesn't go on depositing with its residues, and no one foreign solid stays favoured, with over one atom a nm² of its foreign elements on the face, through all the doses (in unlimited growth, the precursor's) of the last cycle, or of most of the last ones where they swing. One usually is after some dose, so a real film may be impure. Growth doesn't count as self-limited where a longer dose of the precursor, or of a co-reactant with Al or Zn, was found to raise the deposit steeply, to several layers. All four functionals put every checked deposition from a halide, a carbonyl or RuO4 too far uphill, by about half of its enthalpy's mean size, so a lack of growth, or etching, may be false even where they agree. This model missed our pass mark against published processes (70% of each outcome right, and temperatures within 50 K, better than guessing their median and 75% in order). So did an earlier version, whose cases guided its changes. It ran at its own doses, on flat faces, and is fitted to no case, but wasn't built blind to any. Growth counted, self-limited or not, at any temperature that the paper tried, unless one foreign solid stayed favoured. The figures are rev-vdW-DF2's. Its new cases are too few for a pass. Of 6 processes that grew the metal, it grew it in 3, but all of those are just old cases with one more dose. In 6 that grew an oxide or a nitride, it grew no metal, but nothing else either. For 7 precursors, its temperatures of decomposition were a mean 219 K from the published ones (42% of the absolute temperature; +162 K with its sign), or 120 K (23%; +40 K) if their carbon can become graphite, against 85 K for guessing their median. Many of the published ones are only upper bounds, and one is disputed. On the old cases, which are no test of the changes, it grew the metal in 19 of the 24 that did (RPBE in 4, and rev-vdW-DF2 in 2 if every adsorbate crowds every other), and wrongly in 3 of the 11 that didn't. It was off by 78 K (16%; +58 K) in 18 lowest reported temperatures of growth, against 47 K for guessing, and by 267 K (50%; +255 K) in 8 of decomposition, or 126 K (24%; +37 K) with graphite, against 86 K. Temperatures outside 50 to 650 °C count as those ends, and without graphite 9 of the 15 precursors didn't decompose below 650 °C. Most of the processes that grew the metal burn the ligands of Ru, Rh or Ir, and none confirms the model's growth from a chloride, or of a silicide or an aluminide. The model also missed our pass mark on published processes for Co, Cu, Ni, Pt, W and four nitrides, with no silicide or aluminide among them. They were listed beforehand, but the model was then changed after runs on closely related cycles, and a few weren't calculated. In rev-vdW-DF2 it grew the metal in 13 of 15 that did (7 if every adsorbate crowds every other, and 4 in RPBE), though two of those were only a Cu precursor's own decomposition. The count stayed at 13 until more of nitrogen's steps were added, which made it 14, but that came after these results had been seen, so the gain is no test. It grew the metal in just 2 of 12 more that had been set aside as poorer tests. It grew a conducting nitride in 2 of 10 that did, and only from 450 °C. Of 28 that gave an oxide, another nitride or nothing, it wrongly grew the conductor in 11 (4 with that crowding), and nothing in 14. With O₂ or O₃ as the only co-reactant, all 12 processes of Co, Cu, Ni and W really gave oxides, but it gave the metal in 7. It was off by a mean 122 K (23% of the absolute temperature; +89 K with its sign) in 11 lowest reported temperatures of growth, most of all on the nitrides, against 79 K for guessing their median. In 11 temperatures of decomposition, many only bounds and none on Cu or Ni, it was off by 264 K (51%; +264 K), or 135 K (26%; +84 K) with graphite, against 66 K. Those figures count as 650 °C the 2 that didn't grow below that, and the 7 that didn't decompose (1 with graphite)."], "members": [{"member": "NiSi(010)", "note": "No temperature can be given in rev-vdW-DF2, r²SCAN+rVV10, optB88-vdW and RPBE. Any metal from the precursor by itself grows at this compound face's rates, though it would soon cover the face, so such growth may be false. The precursor's carbon has no sink in the model's main runs, so any that stays shuts the face, and limits the growth by assumption. A lack of deposition by the precursor alone, or a window's upper end, is therefore no sign that it's stable. In the other limit, if its carbon can also become graphite with no barrier, which may be too easy, the precursor alone still stops up to 650 °C in rev-vdW-DF2. Other residues, or fragments that don't reach bare C, can still shut the face, so that is no sign of stability either."}, {"member": "NiSi(111)", "note": "No temperature can be given in rev-vdW-DF2, r²SCAN+rVV10, optB88-vdW and RPBE. With shared crowding, 798 K. The precursor's carbon has no sink in the model's main runs, so any that stays shuts the face, and limits the growth by assumption. A lack of deposition by the precursor alone, or a window's upper end, is therefore no sign that it's stable. In the other limit, if its carbon can also become graphite with no barrier, which may be too easy, the precursor alone still stops up to 650 °C in rev-vdW-DF2. Other residues, or fragments that don't reach bare C, can still shut the face, so that is no sign of stability either. Near or below the simulated amounts of N* and O*, DFT's layers rebuild the face or react, so their saturation is unsure, and a real face may go on reacting."}, {"member": "NiSi₂(111)", "note": "No temperature can be given in rev-vdW-DF2, optB88-vdW and RPBE. With shared crowding, 898 K. Any metal from the precursor by itself grows at this compound face's rates, though it would soon cover the face, so such growth may be false. The precursor's carbon has no sink in the model's main runs, so any that stays shuts the face, and limits the growth by assumption. A lack of deposition by the precursor alone, or a window's upper end, is therefore no sign that it's stable. In the other limit, if its carbon can also become graphite with no barrier, which may be too easy, the precursor alone still stops up to 650 °C in rev-vdW-DF2. Other residues, or fragments that don't reach bare C, can still shut the face, so that is no sign of stability either. Near or below the simulated amounts of N* and O*, DFT's layers rebuild the face or react, so their saturation is unsure, and a real face may go on reacting.", "r²SCAN+rVV10": 923.0}, {"member": "δ-Ni₂Si(100)", "note": "With shared crowding, 723 K. As the precursor lands, a ligand already lets go of much of its hold on the metal, so its binding includes that, and its first barriers aren't those of the whole molecule. Whether a search finds such a form is partly chance, and can make similar precursors' binding differ by over 2 eV. The precursor's carbon has no sink in the model's main runs, so any that stays shuts the face, and limits the growth by assumption. A lack of deposition by the precursor alone, or a window's upper end, is therefore no sign that it's stable. In the other limit, if its carbon can also become graphite with no barrier, which may be too easy, the precursor alone first goes on depositing at 475 °C in rev-vdW-DF2. Only bare C atoms and chains become graphite, so any other fragments can jam the face, and delay that by over 100 K.", "rev-vdW-DF2": 748.0, "r²SCAN+rVV10": 748.0, "optB88-vdW": 748.0, "RPBE": 698.0}]}, {"quantity": "the width of the film's window of self-limited growth up to 400 °C, in K (25 for each temperature in it)", "methods_and_checks": ["Our own mean-field simulations of thermal ALD on one face of the film, every 25 °C from 50 to 650 °C, with rate constants from plane-wave DFT: rev-vdW-DF2's structures and vibrations, and each functional's single points. Doses are 10 Pa of the precursor for 2 s and 100 Pa of each co-reactant for 10 s. optB88-vdW is close kin to rev-vdW-DF2, and RPBE has no dispersion, which can give a molecule a false barrier to landing. The model has only the film's own surface and buries free carbon only where a quantity says so, so it can miss the decomposition that ends a real window. It assumes that by-products never return, so that an uphill cycle can run, that a dose of Si or B limits itself, and that just one layer of a compound film can react in a cycle, and mixes freely. It also assumes that H and a co-reactant's own species don't crowd the precursor's, though in DFT's layers they do. Many windows rest on that, so a note gives rev-vdW-DF2's value with shared crowding where it differs. Each cycle has its own list of steps, whose choice can change a carbon-bearing precursor's growth hundreds of times, and decide whether there is any. A full layer can jam, since a step's products need their whole size in it, which can give a false lack of growth. Growth can be very sensitive to those sizes: making one residue 7% smaller cut one cycle's a hundredfold, and giving fragments that differ only in H their own sizes, in place of one, moved some onsets by over 200 K, in several functionals alike. Growth counts as the film's where it's near its composition, the precursor doesn't go on depositing with its residues, and no one foreign solid stays favoured, with over one atom a nm² of its foreign elements on the face, through all the doses (in unlimited growth, the precursor's) of the last cycle, or of most of the last ones where they swing. One usually is after some dose, so a real film may be impure. Growth doesn't count as self-limited where a longer dose of the precursor, or of a co-reactant with Al or Zn, was found to raise the deposit steeply, to several layers. All four functionals put every checked deposition from a halide, a carbonyl or RuO4 too far uphill, by about half of its enthalpy's mean size, so a lack of growth, or etching, may be false even where they agree. This model missed our pass mark against published processes (70% of each outcome right, and temperatures within 50 K, better than guessing their median and 75% in order). So did an earlier version, whose cases guided its changes. It ran at its own doses, on flat faces, and is fitted to no case, but wasn't built blind to any. Growth counted, self-limited or not, at any temperature that the paper tried, unless one foreign solid stayed favoured. The figures are rev-vdW-DF2's. Its new cases are too few for a pass. Of 6 processes that grew the metal, it grew it in 3, but all of those are just old cases with one more dose. In 6 that grew an oxide or a nitride, it grew no metal, but nothing else either. For 7 precursors, its temperatures of decomposition were a mean 219 K from the published ones (42% of the absolute temperature; +162 K with its sign), or 120 K (23%; +40 K) if their carbon can become graphite, against 85 K for guessing their median. Many of the published ones are only upper bounds, and one is disputed. On the old cases, which are no test of the changes, it grew the metal in 19 of the 24 that did (RPBE in 4, and rev-vdW-DF2 in 2 if every adsorbate crowds every other), and wrongly in 3 of the 11 that didn't. It was off by 78 K (16%; +58 K) in 18 lowest reported temperatures of growth, against 47 K for guessing, and by 267 K (50%; +255 K) in 8 of decomposition, or 126 K (24%; +37 K) with graphite, against 86 K. Temperatures outside 50 to 650 °C count as those ends, and without graphite 9 of the 15 precursors didn't decompose below 650 °C. Most of the processes that grew the metal burn the ligands of Ru, Rh or Ir, and none confirms the model's growth from a chloride, or of a silicide or an aluminide. The model also missed our pass mark on published processes for Co, Cu, Ni, Pt, W and four nitrides, with no silicide or aluminide among them. They were listed beforehand, but the model was then changed after runs on closely related cycles, and a few weren't calculated. In rev-vdW-DF2 it grew the metal in 13 of 15 that did (7 if every adsorbate crowds every other, and 4 in RPBE), though two of those were only a Cu precursor's own decomposition. The count stayed at 13 until more of nitrogen's steps were added, which made it 14, but that came after these results had been seen, so the gain is no test. It grew the metal in just 2 of 12 more that had been set aside as poorer tests. It grew a conducting nitride in 2 of 10 that did, and only from 450 °C. Of 28 that gave an oxide, another nitride or nothing, it wrongly grew the conductor in 11 (4 with that crowding), and nothing in 14. With O₂ or O₃ as the only co-reactant, all 12 processes of Co, Cu, Ni and W really gave oxides, but it gave the metal in 7. It was off by a mean 122 K (23% of the absolute temperature; +89 K with its sign) in 11 lowest reported temperatures of growth, most of all on the nitrides, against 79 K for guessing their median. In 11 temperatures of decomposition, many only bounds and none on Cu or Ni, it was off by 264 K (51%; +264 K), or 135 K (26%; +84 K) with graphite, against 66 K. Those figures count as 650 °C the 2 that didn't grow below that, and the 7 that didn't decompose (1 with graphite)."], "members": [{"member": "NiSi(010)", "note": "Any metal from the precursor by itself grows at this compound face's rates, though it would soon cover the face, so such growth may be false. The precursor's carbon has no sink in the model's main runs, so any that stays shuts the face, and limits the growth by assumption. A lack of deposition by the precursor alone, or a window's upper end, is therefore no sign that it's stable. In the other limit, if its carbon can also become graphite with no barrier, which may be too easy, the precursor alone still stops up to 650 °C in rev-vdW-DF2. Other residues, or fragments that don't reach bare C, can still shut the face, so that is no sign of stability either. ", "rev-vdW-DF2": 0.0, "r²SCAN+rVV10": 0.0, "optB88-vdW": 0.0, "RPBE": 0.0}, {"member": "NiSi(111)", "note": "The precursor's carbon has no sink in the model's main runs, so any that stays shuts the face, and limits the growth by assumption. A lack of deposition by the precursor alone, or a window's upper end, is therefore no sign that it's stable. In the other limit, if its carbon can also become graphite with no barrier, which may be too easy, the precursor alone still stops up to 650 °C in rev-vdW-DF2. Other residues, or fragments that don't reach bare C, can still shut the face, so that is no sign of stability either. Near or below the simulated amounts of N* and O*, DFT's layers rebuild the face or react, so their saturation is unsure, and a real face may go on reacting.", "rev-vdW-DF2": 0.0, "r²SCAN+rVV10": 0.0, "optB88-vdW": 0.0, "RPBE": 0.0}, {"member": "NiSi₂(111)", "note": "Any metal from the precursor by itself grows at this compound face's rates, though it would soon cover the face, so such growth may be false. The precursor's carbon has no sink in the model's main runs, so any that stays shuts the face, and limits the growth by assumption. A lack of deposition by the precursor alone, or a window's upper end, is therefore no sign that it's stable. In the other limit, if its carbon can also become graphite with no barrier, which may be too easy, the precursor alone still stops up to 650 °C in rev-vdW-DF2. Other residues, or fragments that don't reach bare C, can still shut the face, so that is no sign of stability either. At 325 °C in optB88-vdW the cycles don't settle, but swing, and their mean is given. Such swings need the model's uniform layer, and may not be real. Near or below the simulated amounts of N* and O*, DFT's layers rebuild the face or react, so their saturation is unsure, and a real face may go on reacting.", "rev-vdW-DF2": 0.0, "r²SCAN+rVV10": 0.0, "optB88-vdW": 0.0, "RPBE": 0.0}, {"member": "δ-Ni₂Si(100)", "note": "As the precursor lands, a ligand already lets go of much of its hold on the metal, so its binding includes that, and its first barriers aren't those of the whole molecule. Whether a search finds such a form is partly chance, and can make similar precursors' binding differ by over 2 eV. The precursor's carbon has no sink in the model's main runs, so any that stays shuts the face, and limits the growth by assumption. A lack of deposition by the precursor alone, or a window's upper end, is therefore no sign that it's stable. In the other limit, if its carbon can also become graphite with no barrier, which may be too easy, the precursor alone first goes on depositing at 475 °C in rev-vdW-DF2. Only bare C atoms and chains become graphite, so any other fragments can jam the face, and delay that by over 100 K. Near or below the simulated amounts of Si*, DFT's layers rebuild the face or react, so their saturation is unsure, and a real face may go on reacting.", "rev-vdW-DF2": 0.0, "r²SCAN+rVV10": 0.0, "optB88-vdW": 0.0, "RPBE": 0.0}], "agreement": {"margin": 25.0, "all methods but RPBE": {"on_each_member's_sign": {"agree": 0, "disagree": 0, "too_close_to_tell": 4}, "on_each_pair's_order": {"agree": 0, "disagree": 0, "too_close_to_tell": 6}}, "all methods": {"on_each_member's_sign": {"agree": 0, "disagree": 0, "too_close_to_tell": 4}, "on_each_pair's_order": {"agree": 0, "disagree": 0, "too_close_to_tell": 6}}, "r²SCAN+rVV10 against rev-vdW-DF2": {"on_each_member's_sign": {"agree": 0, "disagree": 0, "too_close_to_tell": 4}, "on_each_pair's_order": {"agree": 0, "disagree": 0, "too_close_to_tell": 6}, "mean_difference": 0.0, "mean_absolute_difference_as_percent_of_the_mean_size": null, "mean_absolute_difference_in_changes_between_members_as_percent_of_their_mean_size": null}, "optB88-vdW against rev-vdW-DF2": {"on_each_member's_sign": {"agree": 0, "disagree": 0, "too_close_to_tell": 4}, "on_each_pair's_order": {"agree": 0, "disagree": 0, "too_close_to_tell": 6}, "mean_difference": 0.0, "mean_absolute_difference_as_percent_of_the_mean_size": null, "mean_absolute_difference_in_changes_between_members_as_percent_of_their_mean_size": null}, "RPBE against rev-vdW-DF2": {"on_each_member's_sign": {"agree": 0, "disagree": 0, "too_close_to_tell": 4}, "on_each_pair's_order": {"agree": 0, "disagree": 0, "too_close_to_tell": 6}, "mean_difference": 0.0, "mean_absolute_difference_as_percent_of_the_mean_size": null, "mean_absolute_difference_in_changes_between_members_as_percent_of_their_mean_size": null}}}]}